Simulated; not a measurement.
{"formula": "Fr3Ag2F9", "space_group": "P-3m1", "property": "Bader charges", "method": {"name": "r²SCAN, with Bader's analysis of the density", "program": "our DFT code", "known_error": "In our tests on over 100 crystals, our DFT code's and VASP's mean charges of an element differed by 0.01 e in the median, and by about 0.3 e at most, in perchlorates, where our DFT code's match a calculation with all the electrons."}, "notes": ["Sites are numbered by element in the order of the structure's list, and are given only where an element's atoms differ by 0.05 e or more.", "A Bader charge is not an oxidation state: in a salt it's usually smaller, and in an alloy it also counts how the atoms share the space.", "Our own script averages the atoms' charges, and gives any maximum of the density on a bond between two like atoms of a non-metal or metalloid to those atoms.", "The values leave out spin–orbit coupling.", "The remaining notes are on the crystal's structure and ground state.", "Nearly all the compounds of Fr from which the hull is built are copies of like elements' compounds, so a missing competing phase is likelier than usual.", "r²SCAN can choose the wrong magnetic order, or give one to a crystal that really has none."], "caution": "The crystal's structure or ground state is in some doubt; see the notes after the results.", "structure": {"cell": {"a": 6.365, "c": 8.059}, "sites": [["Fr", "1a", 0, 0, 0], ["Fr", "2d", "1/3", "2/3", 0.3614], ["Ag", "2d", "1/3", "2/3", 0.8578], ["F", "3e", 0.5, 0, 0], ["F", "6i", 0.1845, 0.8155, 0.709]], "relaxed_in": "r²SCAN", "starting_structure": "a guess, made by putting other elements into another crystal's structure, with its cell estimated from like compounds, by learned potentials and a fit to DFT's volumes"}, "values": {"mean_charges_e": {"Fr": 0.95, "Ag": 1.51, "F": -0.65}, "charges_of_unlike_sites_e": {"F1": -0.69, "F2": -0.64}, "mean_basin_volumes_Å3": {"Fr": 37.0, "Ag": 12.6, "F": 15.3}}, "ground_state": {"method": "r²SCAN", "program": "our DFT code", "energy_above_hull_meV_per_atom": 25, "magnetic_order": "antiferromagnetic"}, "notes_on_the_results": {"notes": ["The basins leave out 3% of the cell, where the density is under 0.001 electrons per bohr³.", "The remaining notes are on the crystal's structure and ground state.", "Without a U, the gap in r²SCAN of a compound with moments on an open d shell can be several times too narrow."]}, "run_times": {"this_property": ["Our DFT code, r²SCAN single point with Bader charges (14 atoms, 144 k-points, spin-polarised): 2.6 min on 4 vCPUs (Intel Xeon)."]}}